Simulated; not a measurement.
{"formula": "Ca(AsF6)2", "space_group": "I-42d", "property": "dielectric response", "method": {"name": "r²SCAN perturbation theory, at 0 K", "program": "dft", "known_error": "In our tests against measurements, in r²SCAN, electronic permittivities of main-group and closed-shell compounds were typically 4% too high (65 crystals), and static ones under 20 were 4% off (85, mostly measured at room temperature)."}, "notes": ["The indices and the reflectance, at normal incidence, hold well below the gap and above the vibrations, and the polarisability is by Clausius and Mossotti's relation. A single permittivity is a mean over directions, and the single index and the reflectance follow from the mean electronic permittivity. The principal indices are listed lowest first, and the birefringence is their spread.", "Tensors have x along a and y in the plane of a and b, and a Born tensor is that of the atom at its site's listed position, with a row for each direction of the field. An element's sites are numbered in the structure's order.", "The listed frequencies are harmonic, at Γ and transverse, with each degenerate set given once. Stability away from Γ wasn't calculated.", "The static permittivity is for a cell that keeps its shape, so it leaves out any part from a piezoelectric strain.", "The remaining notes are on the crystal's structure and ground state.", "The gap of a halide in r²SCAN is typically 25 to 35% too narrow, by our tests."], "caution": "Some of these results are doubtful; see the notes after them.", "values": {"static_permittivity": 3.77, "electronic_permittivity": 1.82, "ionic_permittivity": 1.95, "refractive_index": 1.35, "principal_refractive_indices": [1.343, 1.343, 1.362], "birefringence": 0.019, "reflectance_below_the_gap": 0.022, "electronic_polarisability_Å3_per_formula_unit": 12.1, "static_permittivity_tensor": [[3.8, 0, 0], [0, 3.8, 0], [0, 0, 3.71]], "electronic_permittivity_tensor": [[1.8, 0, 0], [0, 1.8, 0], [0, 0, 1.85]], "born_charges_e": [{"site": "Ca", "mean": 2.41, "tensor": [[2.31, -0.13, 0], [0.13, 2.31, 0], [0, 0, 2.6]]}, {"site": "As", "mean": 3.85, "tensor": [[3.24, -0.01, 0], [0.21, 4.43, 0], [0, 0, 3.86]]}, {"site": "F1", "mean": -0.85, "tensor": [[-0.63, -0.04, -0.05], [-0.07, -0.71, -0.21], [-0.05, -0.19, -1.2]]}, {"site": "F2", "mean": -0.71, "tensor": [[-0.65, -0.07, 0.08], [-0.09, -0.72, 0.23], [0.08, 0.24, -0.76]]}, {"site": "F3", "mean": -0.97, "tensor": [[-0.54, -0.13, 0], [-0.14, -1.74, -0.08], [-0.01, -0.13, -0.62]]}], "infrared_active_frequencies_cm-1": [29, 38, 58, 83, 89, 93, 96, 106, 190, 206, 217, 225, 251, 253, 265, 343, 347, 353, 366, 377, 392, 403, 406, 416, 543, 550, 555, 614, 624, 650, 740, 744, 750], "permittivity_that_each_adds": [0.06, 0.11, 0.04, 0.1, 0.02, 0.02, 0.0, 0.01, 0.11, 0.27, 0.32, 0.05, 0.14, 0.01, 0.03, 0.0, 0.0, 0.0, 0.06, 0.17, 0.01, 0.08, 0.0, 0.02, 0.01, 0.0, 0.03, 0.16, 0.01, 0.03, 0.04, 0.04, 0.0], "other_optical_frequencies_cm-1": [66, 78, 90, 91, 92, 107, 215, 221, 223, 227, 248, 261, 265, 344, 350, 354, 367, 368, 385, 405, 409, 420, 545, 545, 579, 652, 656, 658, 748, 749, 761], "highest_polar_longitudinal_frequency_cm-1": 773}, "structure": {"cell": {"a": 7.779, "c": 15.618}, "sites": [["Ca", "4a", 0, 0, 0], ["As", "8c", 0, 0, 0.2197], ["F", "16e", 0.0413, 0.1459, 0.8643], ["F", "16e", 0.0454, 0.1538, 0.7069], ["F", "16e", 0.063, 0.2186, 0.2165]], "relaxed_in": "r²SCAN", "starting_structure": "a guess, made by putting other elements into another crystal's structure, and relaxing or resizing it with learned potentials"}, "ground_state": {"method": "r²SCAN", "program": "dft", "energy_above_hull_meV_per_atom": 0, "magnetic_order": "none"}, "notes_on_the_results": {"notes": ["Of the 1.95 that the ions add to the mean permittivity, 0.32 comes from the vibration at 217 cm⁻¹ (kinetic energy 70% Ca and 30% F), 0.27 from that at 206 cm⁻¹ (62% Ca and 33% F) and 0.17 from that at 377 cm⁻¹ (63% F and 36% As). The lowest vibration that adds 0.1 or more is at 38 cm⁻¹ (60% F and 35% As), and adds 0.11. The polar vibrations' mean frequency, weighted by what each adds and taken over inverse squares, is 118 cm⁻¹. That leaves out those under 38 cm⁻¹, which together add only 0.06.", "The lowest optical vibration's kinetic energy is 65% F and 34% As, and the highest one's 74% F and 25% As.", "The stiffness against its softest strain is too small, or too uncertain, to tell whether the structure is mechanically stable.", "The remaining notes are on the crystal's structure and ground state.", "Learned potentials relaxed some other structures of this formula and put them higher, and DFT didn't calculate them, so one may still be lower."]}, "run_times": {"this_property": ["r²SCAN DFPT Γ-point phonons, permittivity and Born charges with their ground state (30 atoms, 16 k-points, further k-points of its own for the field's response): 78 s on 16 vCPUs (Intel Xeon)."]}}